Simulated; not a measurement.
{"material": "P-3m1 GeSb₄Te₇(0001) on P2₁/m ZrS₃(001)", "family": "junctions of semiconductors and insulators", "design": {"substrate": "ZrS3", "film": "GeSb4Te7", "fit": 1}, "method": "Our DFT code. r²SCAN+rVV10 with PAW at 480 eV and a dipole correction, on two stoichiometric slabs that meet at one interface, in vacuum. A metal's slab is about 12 Å thick, and another's about 18 to 22 Å, or less in the densest crystals. The learned potential PET-MAD, with D3, thins the strained film, relaxes each slab's far face, and searches the placings of a few stored endings. It moves a magnetic metal, and some other magnets, only as a whole, and those thin as a usual metal does. For up to three pairs of endings, DFT then relaxes up to 6 Å on each side of the interface, with the rest of the film rigid, and the same atoms of each slab alone. The values are those of the pair with the highest work of separation less the cost of its two cuts, which is the potential's less what the bare slabs gain in DFT. Band edges are the unstrained bulk crystals' in HSE06, plus spin–orbit shifts from r²SCAN in VASP where an element is as heavy as Cu (in a magnet, only with Se, Br, Te or I). They are lined up by the atoms' potentials in each slab's middle, and followed to the interface along any field there. Where a metal's carriers enter r²SCAN's own bands, they are read just behind the relaxed atoms. The crystals were relaxed once beforehand in VASP's r²SCAN+rVV10, and PET-MAD ranked their faces.", "check_against_measurements": {"summary": "The valence offsets were compared with published measurements on 103 pairs, whatever face was measured, and the conduction offsets on 40, many of them derived from measured gaps. They were 0.91 and 0.93 eV off (root mean square). Half of the valence offsets were within 0.38 eV, but 19 missed by over 1 eV, and the worst by 3.9 eV. Sorted afterwards, those with a face that is said to be made neutral by a partly filled plane, or with a warning of a field, did no better than predicting no change, and those with a gap of over 6 eV were about 1.2 eV off. The work and the dipole are unchecked. About a fifth of the library was added after this comparison: most of its magnets, ordered alloys and semimetals, every crystal of over 24 atoms, and those with Pr, Nd or a noble gas.", "properties": {"valence offset": {"bar": "missed, with a mean error in a change of 0.92 eV, against a bar of 0.35 and 1.76 for predicting no change", "least_change_taken_as_resolved": "0.95 eV"}, "conduction offset": {"bar": "missed, with a mean error in a change of 0.70 eV, against a bar of 0.35 and 1.42 for predicting no change", "least_change_taken_as_resolved": "0.95 eV"}}}, "no_result": "The band edges of bulk GeSb₄Te₇ couldn't be calculated, so no DFT was run on the interface. The electrons did not reach self-consistency.", "run_times": ["structure search with the learned potential PET-MAD and D3 (156 atoms): 217 s on 16 vCPUs (AMD EPYC).", "r²SCAN+rVV10 potentials and edges of a bulk crystal in our DFT code, 2 runs (8 to 12 atoms): 8 to 17 s each on 16 vCPUs (AMD EPYC).", "HSE06 band edges of a bulk crystal in our DFT code, 2 runs (8 to 12 atoms): 9 to 36 s each on 16 vCPUs (AMD EPYC)."]}